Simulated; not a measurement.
{"formula": "Sr3Pt4Al4", "space_group": "Cmcm", "property": "plasma frequency and Fermi velocity", "method": {"name": "r²SCAN", "program": "The DFT code and BoltzTraP2 26.3.1", "known_error": "In our tests on 28 metals, its plasma frequencies missed the measured ones by 13% in the median and were mostly too high, most of all in the magnets Fe and FeSn, at 1.7 and 2.6 times the measured."}, "notes": ["BoltzTraP2 interpolated the bands from 1353 irreducible k-points. The sums over the Fermi surface are at 300 K, without spin–orbit coupling. The plasma frequency is Drude's, unscreened. All electrons are taken to have one mean free path λ, which isn't calculated. Correlations that make electrons heavier are left out."], "values": {"plasma_frequency_eV": 2.92, "rms_fermi_velocity_1e5_m_per_s": 3.9, "resistivity_times_mean_free_path_1e-16_ohm_m2": 24.7, "lowest_plasma_frequency_eV": 2.59, "highest_plasma_frequency_eV": 3.11, "resistivity_times_mean_free_path_along_best_axis_1e-16_ohm_m2": 22.4, "resistivity_times_mean_free_path_along_worst_axis_1e-16_ohm_m2": 31.0}, "structure": {"cell": {"a": 10.889, "b": 7.947, "c": 11.34}, "sites": [["Sr", "4c", 0, 0.0546, 0.25], ["Sr", "8e", 0.2198, 0, 0], ["Pt", "8f", 0, 0.2681, 0.5693], ["Pt", "8g", 0.1832, 0.3712, 0.25], ["Al", "8f", 0, 0.4222, 0.1197], ["Al", "8g", 0.1365, 0.6804, 0.25]], "relaxed_in": "r²SCAN", "starting_structure": "a guess, made by putting other elements into another crystal's structure, and relaxing or resizing it with learned potentials"}, "ground_state": {"method": "r²SCAN", "program": "dft", "energy_above_hull_meV_per_atom": 21, "magnetic_order": "none"}, "notes_on_the_results": {"notes": ["The plasma frequency is 3.11 eV along a, 3.04 along c and 2.59 along b, with a root mean square of 2.92. On their own k-mesh, these sums have 0.48 states per eV and atom at the Fermi level.", "The resistivity times λ is 22.4 × 10⁻¹⁶ Ω m² along a, 22.6 along c and 31.0 along b, with a harmonic mean of 24.7."]}, "run_times": {"this_property": ["r²SCAN single point with band energies, 10 runs (22 atoms, 96 k-points): from 10 s (bands at 32 k-points) to 1.7 min (bands at 676 k-points) on 16 vCPUs, summing to 9.8 min.", "BoltzTraP2, band interpolation and Boltzmann transport, 5 runs (22 atoms, 8 bands): from 3 s (32 irreducible k-points) to 12 s (1,353 irreducible k-points) on 4 vCPUs (AMD EPYC), summing to 24 s.", "Together these used 2.6 vCPU-hours."]}}